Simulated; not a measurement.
{"formula": "Cu2Th3S7", "space_group": "P6_3", "property": "Bader charges", "method": {"name": "r²SCAN, with Bader's analysis of the density", "program": "our DFT code", "known_error": "In our tests on over 100 crystals, our DFT code's and VASP's mean charges of an element differed by 0.01 e in the median, and by about 0.3 e at most, in perchlorates, where our DFT code's match a calculation with all the electrons."}, "notes": ["Sites are numbered by element in the order of the structure's list, and are given only where an element's atoms differ by 0.05 e or more.", "A Bader charge is not an oxidation state: in a salt it's usually smaller, and in an alloy it also counts how the atoms share the space.", "Our own script averages the atoms' charges, and gives any maximum of the density on a bond between two like atoms of a non-metal or metalloid to those atoms.", "The values leave out spin–orbit coupling.", "The remaining notes are on the crystal's structure and ground state.", "r²SCAN puts Cu's and Ag's filled d levels too high, so such a compound's gap is typically 0.6 to 1.1 eV too narrow, and can close."], "values": {"mean_charges_e": {"Cu": 0.45, "Th": 2.35, "S": -1.14}, "charges_of_unlike_sites_e": {"Cu1": 0.4, "Cu2": 0.51}, "mean_basin_volumes_Å3": {"Cu": 12.6, "Th": 20.2, "S": 23.7}}, "structure": {"cell": {"a": 9.995, "c": 5.825}, "sites": [["Cu", "2a", 0, 0, 0], ["Cu", "2b", "1/3", "2/3", 0.1411], ["Th", "6c", 0.149, 0.3812, 0.5247], ["S", "2b", "1/3", "2/3", 0.7495], ["S", "6c", 0.0867, 0.5727, 0.2716], ["S", "6c", 0.1026, 0.2548, 0.0095]], "relaxed_in": "r²SCAN", "starting_structure": "a guess, made by putting other elements into another crystal's structure, and relaxing or resizing it with learned potentials"}, "ground_state": {"method": "r²SCAN", "program": "our DFT code", "energy_above_hull_meV_per_atom": 0, "magnetic_order": "none"}, "run_times": {"this_property": ["Our DFT code, r²SCAN single point with Bader charges (24 atoms, 112 k-points): 25 s on 16 vCPUs (Intel Xeon)."]}}